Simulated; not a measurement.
{"formula": "SrGa3CmO7", "space_group": "Cmm2", "property": "magnetic ground state among collinear orders", "method": {"name": "r²SCAN", "program": "dft", "known_error": "On compounds of Ce, Yb and the actinides in our tests, it told rightly whether a magnet has a net moment or is an antiferromagnet in 29 of 41, and gave moments to 30 of 43 that have no magnetic order."}, "notes": ["The moments are spins alone, and a site's is that within a sphere whose radius is about 0.4 of its atom's shortest bond.", "The values with spin–orbit coupling rest on a further run, with no atom moved and the spins started along c. All the others leave it out.", "Nearly all the compounds of Cm from which the hull is built are copies of like elements' compounds, so a missing competing phase is likelier than usual.", "The gap in r²SCAN is typically 20 to 30% too narrow, by our tests.", "With spin–orbit coupling a gap in r²SCAN is usually too narrow, so it needn't be nearer the real one than the gap without."], "caution": "Some of these results are doubtful; see the notes after them.", "structure": {"cell": {"a": 11.242, "b": 11.367, "c": 5.29}, "sites": [["Sr", "4e", 0, 0.1617, 0], ["Ga", "4c", 0.25, 0.25, 0.4941], ["Ga", "4d", 0.1472, 0, 0.5258], ["Ga", "4e", 0, 0.3581, 0.4565], ["Cm", "4d", 0.3387, 0, 0.9785], ["O", "2a", 0, 0, 0.6693], ["O", "2b", 0, 0.5, 0.2851], ["O", "4d", 0.1533, 0, 0.1869], ["O", "4e", 0, 0.3713, 0.7971], ["O", "8f", 0.1267, 0.2915, 0.2877], ["O", "8f", 0.2195, 0.1231, 0.702]], "relaxed_in": "r²SCAN", "starting_structure": "a guess, made by putting other elements into another crystal's structure, with its cell estimated from like compounds, by learned potentials and a fit to DFT's volumes"}, "values": {"magnetic_order": "antiferromagnetic", "kind_of_order_is_decided_in_this_method": true, "net_moment_μB_per_formula_unit": 0.0, "site_moments_μB": {"Cm": [6.44, -6.44]}, "with_spin_orbit": {"sizes_of_spin_moments_μB": {"Cm": 6.27}}, "without_it_on_the_same_k_points": {"sizes_of_spin_moments_μB": {"Cm": 6.44}}, "list_of_orders": [{"order": "spins opposed in all of the Cm–Cm pairs at 3.63 Å, all at 5.29 Å and all at 6.02 Å", "energy_meV_per_magnetic_atom": -2.8}, {"order": "spins opposed in all of the Cm–Cm pairs at 3.63 Å, all at 5.29 Å and half at 6.02 Å", "energy_meV_per_magnetic_atom": -2.8}, {"order": "spins opposed in all of the Cm–Cm pairs at 3.63 Å, all at 5.29 Å and none at 6.02 Å", "energy_meV_per_magnetic_atom": -2.8}, {"order": "the ground state's order (spins opposed in all of the Cm–Cm pairs at 3.63 Å, none at 5.29 Å and all at 6.02 Å)", "energy_meV_per_magnetic_atom": -2.7}, {"order": "parallel spins", "energy_meV_per_magnetic_atom": 0}]}, "ground_state": {"method": "r²SCAN", "program": "dft", "energy_above_hull_meV_per_atom": 3}, "notes_on_the_results": {"notes": ["By their coarse meshes of k-points, the list's energies can be several meV off.", "Spins are opposed in all of the Cm–Cm pairs at 3.63 Å. The spins form alternating (110) layers, 2.6 to 5.4 Å apart.", "This is the lowest state found from 12 collinear starts. The list's distances and energies, per Cm, are from rougher runs with fewer k-points, on the structure relaxed from parallel spins. With the full k-points, and relaxed only where that promised a gain, this state lies 2.7 meV per Cm below parallel spins. Relaxing this order promised next to no gain, so its structure is the one to which the parallel start relaxed. The order that is lowest in the list has no final run to set against this one, so the pattern of the opposed spins is in doubt. The list leaves out further states, from −2.7 up."]}}